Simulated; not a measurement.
{"material": "amorphous Ge₂₃Te₄₂.₄Se₃₄.₆", "family": "chalcogenide glasses", "design": {"Ge": 23, "As": 0, "Sb": 0, "Si": 0, "Ga": 0, "chalcogens": {"Te": 55, "Se": 45}}, "nominal_atomic_percent": {"Ge": 23, "Te": 42.35, "Se": 34.65}, "method": "One small cell of this glass, which a learned potential quenched from the melt. r²SCAN-D3 in the DFT code relaxed the atoms without spin, in a cell whose volume the potential had set, and HSE06 was run on the result. A gap lies between a cell's highest filled and lowest empty levels at Γ. The gap without tail states leaves about four orbitals per hundred atoms out of each band. The formation energy is from the elements' crystals, with no correction. The quench is many orders of magnitude faster than any real melt's, and the glass has no hydrogen or pores, so a deposited film may be denser or lighter. This composition may crystallise or unmix when it is really melted. In tests r²SCAN-D3 lowered the potential's resting cells by 20 to 75 meV/atom, so the potential's structures are approximate.", "check_against_measurements": "None of these values has been checked against measurements.", "atoms_in_the_cell": {"Ge": 18, "Se": 28, "Te": 34}, "shows_crystalline_order": false, "formation_energy_ev_per_atom": -0.031, "r2scan_gap_ev": 0.817, "r2scan_gap_without_tail_states_ev": 1.229, "hse06_gap_ev": 1.208, "hse06_gap_without_tail_states_ev": 1.676, "relaxation": {"converged": true, "steps": 20, "energy_change_ev": -2.93, "largest_force_left_ev_per_angstrom": 0.055}, "structure_from_the_learned_potential": {"cubic_cell_side_angstrom": 14.003, "positions_angstrom": {"Ge": [[0.948, 12.611, 12.786], [9.316, 9.928, 9.603], [4.458, 3.931, 11.06], [2.737, 7.22, 11.876], [3.543, 0.622, 11.096], [6.569, 8.19, 7.504], [11.528, 11.879, 7.659], [13.794, 0.69, 6.785], [12.598, 8.195, 13.782], [2.12, 1.513, 4.052], [3.426, 13.788, 6.18], [3.515, 0.449, 0.95], [11.386, 12.267, 11.545], [0.401, 7.113, 10.989], [5.542, 10.662, 5.643], [10.961, 3.485, 7.685], [12.045, 5.836, 13.411], [13.488, 8.235, 3.078]], "Se": [[13.182, 9.056, 11.642], [4.879, 0.914, 13.052], [13.146, 5.125, 11.414], [9.969, 10.37, 11.849], [0.619, 8.245, 0.994], [13.928, 10.415, 3.921], [2.705, 3.837, 12.684], [9.362, 2.227, 6.45], [4.437, 9.29, 7.261], [0.044, 2.222, 4.93], [11.125, 7.946, 2.998], [12.803, 4.399, 1.162], [11.921, 9.682, 6.762], [3.977, 2.278, 9.433], [2.293, 12.402, 0.756], [7.046, 5.458, 4.572], [12.721, 12.264, 13.542], [12.85, 12.201, 9.632], [2.262, 2.294, 1.812], [9.717, 4.618, 9.379], [2.383, 13.127, 4.135], [12.181, 13.22, 5.827], [12.1, 5.145, 6.451], [1.689, 13.526, 7.813], [10.306, 2.496, 4.268], [0.341, 6.411, 4.343], [3.726, 2.107, 5.698], [5.62, 12.892, 6.531]], "Te": [[11.551, 2.15, 12.224], [0.659, 7.419, 8.41], [10.902, 8.173, 8.51], [6.912, 3.53, 11.873], [12.745, 1.989, 8.822], [9.01, 12.132, 8.217], [7.544, 1.555, 1.72], [7.896, 2.827, 9.345], [9.47, 5.806, 12.998], [7.167, 8.522, 10.021], [6.471, 11.792, 13.772], [10.708, 5.027, 4.316], [6.419, 8.573, 2.391], [6.253, 5.642, 7.03], [1.721, 10.892, 10.834], [9.656, 0.219, 11.738], [4.323, 6.314, 9.88], [11.141, 2.458, 0.976], [2.683, 7.37, 4.444], [4.681, 10.589, 3.144], [7.901, 9.524, 5.716], [4.872, 4.751, 3.464], [8.573, 5.626, 1.568], [3.414, 5.893, 14.0], [6.161, 3.927, 1.03], [10.752, 9.543, 1.026], [3.52, 9.589, 12.501], [6.854, 12.447, 11.106], [1.737, 9.752, 5.596], [4.251, 12.389, 9.929], [5.452, 0.098, 2.72], [6.819, 9.042, 13.706], [1.051, 0.949, 11.714], [2.183, 5.205, 8.306]]}}, "structure_relaxed_by_dft": {"cubic_cell_side_angstrom": 14.003, "positions_angstrom": {"Ge": [[1.003, 12.503, 12.531], [9.239, 9.991, 9.526], [4.616, 4.036, 11.258], [2.582, 7.32, 11.682], [3.828, 0.548, 11.19], [6.56, 8.053, 7.506], [11.519, 12.124, 7.809], [13.947, 0.956, 6.762], [12.568, 8.199, 13.754], [2.023, 1.297, 3.827], [3.401, 13.72, 5.931], [3.579, 0.116, 0.831], [11.362, 12.44, 11.651], [0.223, 7.023, 10.942], [5.505, 10.422, 5.553], [11.038, 3.86, 7.651], [12.356, 5.751, 13.779], [13.417, 8.497, 3.035]], "Se": [[12.587, 8.649, 11.444], [5.068, 0.945, 13.176], [13.468, 4.956, 11.819], [9.998, 10.465, 11.785], [0.474, 8.92, 0.924], [13.836, 10.6, 4.067], [2.832, 3.852, 12.814], [9.363, 2.467, 6.656], [4.415, 9.145, 7.259], [0.068, 2.274, 4.779], [11.044, 8.235, 2.975], [13.26, 4.361, 1.496], [12.02, 10.042, 6.792], [4.474, 2.284, 9.645], [2.422, 12.079, 0.403], [6.533, 5.834, 4.465], [12.844, 12.198, 13.495], [12.811, 12.621, 9.752], [1.959, 1.779, 1.533], [9.986, 4.98, 9.499], [2.084, 12.948, 4.124], [12.181, 13.54, 6.026], [12.028, 5.346, 6.115], [1.822, 13.822, 7.775], [10.118, 2.694, 4.424], [0.317, 6.61, 4.078], [3.844, 1.957, 5.242], [5.516, 12.705, 6.324]], "Te": [[12.066, 1.996, 12.449], [0.331, 6.732, 8.376], [10.687, 8.335, 8.182], [7.014, 4.104, 12.267], [13.125, 2.53, 8.727], [8.999, 12.337, 8.395], [7.001, 1.723, 2.386], [7.878, 3.499, 9.661], [9.891, 5.55, 13.083], [7.262, 8.395, 10.017], [6.524, 11.277, 13.923], [10.295, 5.21, 4.088], [7.066, 7.995, 2.096], [6.632, 5.473, 6.962], [1.557, 10.84, 10.564], [9.813, 0.499, 12.034], [4.001, 6.088, 9.72], [11.916, 2.233, 1.218], [2.656, 7.982, 3.95], [4.724, 10.093, 3.129], [7.913, 9.424, 5.79], [4.204, 5.053, 3.61], [8.514, 5.51, 1.451], [3.172, 6.121, 13.886], [5.272, 3.602, 1.532], [10.456, 9.329, 0.725], [3.614, 9.631, 11.971], [7.176, 12.306, 11.424], [1.573, 9.778, 5.747], [4.786, 12.38, 10.126], [5.383, 13.462, 2.598], [6.545, 8.506, 13.414], [1.283, 0.937, 11.652], [1.69, 4.4, 8.783]]}}, "run_times": ["a learned potential's quench at 0.5 K/ps in LAMMPS, 4 melts to a run, 4 runs (399 to 401 atoms): 4,715 to 5,118 s each on 4 vCPUs (AMD EPYC).", "a learned potential's quench of 6 small cells in LAMMPS (78 atoms): 187 s on 4 vCPUs (AMD EPYC).", "r²SCAN-D3 relaxation, 6 runs (78 to 81 atoms): 184 to 963 s each on 16 vCPUs (Intel Xeon).", "r²SCAN-D3 single point, 6 runs (78 to 81 atoms): 12 to 25 s each on 16 vCPUs (AMD EPYC, Intel Xeon).", "HSE06 single point, 6 runs (78 to 81 atoms): 45 to 85 s each on 16 vCPUs (Intel Xeon)."]}